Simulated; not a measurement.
{"series": "Diffusion of B as an interstitial, or on a site beside an interstitial Si atom, at charge +1, along grain boundaries of Si (diamond)", "what_changes": "the boundary", "about": "These values are gathered from the members' own records, and the series may have further members that aren't given here. A pair of members is compared in the methods that have both. The methods disagree on it if two put it in opposite orders, each by more than any stated margin, and it's otherwise too close to tell if one is within that margin. Signs are counted likewise. A percentage is null where the mean size is within the margin. Agreement between methods doesn't show that they're right.", "quantities": [{"quantity": "migration barrier in the easiest direction, in eV", "methods_and_checks": ["r²SCAN forms and saddles in the DFT code, from a learned potential's search, with the other methods as single points on those structures, scaled to their own lattices. They're at 0 K, with one defect in a small periodic cell. Each migration barrier counts from the lowest state in its own cell, so a boundary that binds the mover can have a higher one than the crystal and still carry more. A migration barrier leaves out the cost of forming the defect. A charged cell has no correction for its images. DD-PBE0 is a dielectric-dependent hybrid, whose share of exact exchange, 0.085, is one over r²SCAN's electronic permittivity of the host. Too few measurements could be compared to pass or fail our migration barriers in semiconductors. The mean error of r²SCAN was 1.39 eV for 5 activation energies of guests in polycrystalline Si, two of them of one guest (51% of their size, with 4 of ours too low). A dopant's measured one includes the cost of forming the defect that carries it, which a migration barrier doesn't. Counted instead from the dopant on its site, as we did only afterwards, As's two values are 30 and 33% too low."], "members": [{"member": "Σ3 (111)[1-10] symmetric tilt boundary", "note": "For B as an interstitial, or on a site beside an interstitial Si atom, at the boundary: in DD-PBE0, the program doubts its electronic state at its highest point along [1-10]. For B as an interstitial, or on a site beside an interstitial Si atom, at the boundary: the final single point at its highest point along [1-10] is magnetic, which lowers it by 0.07 eV in r²SCAN, and it wasn't relaxed in that state.", "r²SCAN": 0.78, "HSE06": 1.04, "DD-PBE0": 1.0, "PBEsol": 1.04}, {"member": "Σ9 (221)[1-10] symmetric tilt boundary", "r²SCAN": 1.3, "HSE06": 1.47, "DD-PBE0": 1.43, "PBEsol": 1.7}, {"member": "Σ19 (331)[1-10] symmetric tilt boundary", "r²SCAN": 1.27, "HSE06": 1.37, "DD-PBE0": 1.35}, {"member": "Σ5 (310)[001] symmetric tilt boundary", "r²SCAN": 0.81, "HSE06": 0.83, "DD-PBE0": 0.75, "PBEsol": 0.74}, {"member": "Σ5 (210)[001] symmetric tilt boundary", "r²SCAN": 0.92, "HSE06": 1.0, "DD-PBE0": 1.01, "PBEsol": 1.34}, {"member": "Σ3 (112)[1-10] symmetric tilt boundary", "r²SCAN": 1.37, "HSE06": 1.55, "DD-PBE0": 1.5, "PBEsol": 1.69}, {"member": "Σ11 (332)[1-10] symmetric tilt boundary", "r²SCAN": 1.07, "HSE06": 1.19, "DD-PBE0": 1.17, "PBEsol": 1.37}, {"member": "Σ11 (113)[1-10] symmetric tilt boundary", "r²SCAN": 1.14, "HSE06": 1.23, "DD-PBE0": 1.18, "PBEsol": 1.43}, {"member": "Σ13 (510)[001] symmetric tilt boundary", "r²SCAN": 0.87, "HSE06": 0.93, "DD-PBE0": 0.87, "PBEsol": 0.86}, {"member": "Σ7 (321)[-111] symmetric tilt boundary", "note": "For B as an interstitial, or on a site beside an interstitial Si atom, at the boundary: in r²SCAN, HSE06, DD-PBE0 and PBEsol, its lowest form has an electron or hole that is spread over the host, so the defect's own charge there isn't the cell's, and its energy depends on the cell's size.", "r²SCAN": 2.07, "HSE06": 2.15, "DD-PBE0": 1.99, "PBEsol": 1.79}]}, {"quantity": "migration barrier in the easiest direction less the perfect crystal's, in eV", "methods_and_checks": ["r²SCAN forms and saddles in the DFT code, from a learned potential's search, with the other methods as single points on those structures, scaled to their own lattices. They're at 0 K, with one defect in a small periodic cell. Each migration barrier counts from the lowest state in its own cell, so a boundary that binds the mover can have a higher one than the crystal and still carry more. A migration barrier leaves out the cost of forming the defect. A charged cell has no correction for its images. DD-PBE0 is a dielectric-dependent hybrid, whose share of exact exchange, 0.085, is one over r²SCAN's electronic permittivity of the host. Too few measurements could be compared to pass or fail our migration barriers in semiconductors. The mean error of r²SCAN was 1.39 eV for 5 activation energies of guests in polycrystalline Si, two of them of one guest (51% of their size, with 4 of ours too low). A dopant's measured one includes the cost of forming the defect that carries it, which a migration barrier doesn't. Counted instead from the dopant on its site, as we did only afterwards, As's two values are 30 and 33% too low."], "members": [{"member": "Σ3 (111)[1-10] symmetric tilt boundary", "note": "For B as an interstitial, or on a site beside an interstitial Si atom, at the boundary: in DD-PBE0, the program doubts its electronic state at its highest point along [1-10]. For B as an interstitial, or on a site beside an interstitial Si atom, at the boundary: the final single point at its highest point along [1-10] is magnetic, which lowers it by 0.07 eV in r²SCAN, and it wasn't relaxed in that state.", "r²SCAN": 0.04, "HSE06": 0.28, "DD-PBE0": 0.18, "PBEsol": -0.09}, {"member": "Σ9 (221)[1-10] symmetric tilt boundary", "r²SCAN": 0.57, "HSE06": 0.71, "DD-PBE0": 0.6, "PBEsol": 0.57}, {"member": "Σ19 (331)[1-10] symmetric tilt boundary", "r²SCAN": 0.54, "HSE06": 0.61, "DD-PBE0": 0.53}, {"member": "Σ5 (310)[001] symmetric tilt boundary", "r²SCAN": 0.07, "HSE06": 0.06, "DD-PBE0": -0.07, "PBEsol": -0.39}, {"member": "Σ5 (210)[001] symmetric tilt boundary", "r²SCAN": 0.19, "HSE06": 0.24, "DD-PBE0": 0.19, "PBEsol": 0.21}, {"member": "Σ3 (112)[1-10] symmetric tilt boundary", "r²SCAN": 0.63, "HSE06": 0.78, "DD-PBE0": 0.68, "PBEsol": 0.56}, {"member": "Σ11 (332)[1-10] symmetric tilt boundary", "r²SCAN": 0.34, "DD-PBE0": 0.35, "PBEsol": 0.24}, {"member": "Σ11 (113)[1-10] symmetric tilt boundary", "r²SCAN": 0.4, "HSE06": 0.47, "DD-PBE0": 0.36, "PBEsol": 0.3}, {"member": "Σ13 (510)[001] symmetric tilt boundary", "r²SCAN": 0.14, "HSE06": 0.17, "DD-PBE0": 0.05, "PBEsol": -0.27}, {"member": "Σ7 (321)[-111] symmetric tilt boundary", "note": "For B as an interstitial, or on a site beside an interstitial Si atom, at the boundary: in r²SCAN, HSE06, DD-PBE0 and PBEsol, its lowest form has an electron or hole that is spread over the host, so the defect's own charge there isn't the cell's, and its energy depends on the cell's size.", "r²SCAN": 1.33, "HSE06": 1.39, "DD-PBE0": 1.17, "PBEsol": 0.66}]}]}